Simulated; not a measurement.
{"formula": "Ca10(AsO4)6(CO3)", "space_group": "P1", "property": "band gap", "method": {"name": "HSE06, without phonons or spin–orbit coupling, but for the values that name the coupling", "program": "dft", "known_error": "In our tests on crystals other than halides to which it gave 4 to 6 eV, HSE06 missed 14 measured band gaps by 0.4 eV on average, nearly always too narrow, and 28 edges of absorption by as much, either way."}, "notes": ["Coordinates of k are in the reciprocal axes of the conventional cell."], "values": {"band_gap_eV": 5.67, "gap_type": "direct", "valence_top_at": "Γ", "conduction_bottom_at": "Γ", "least_direct_gap_eV": 5.67, "band_gap_with_spin_orbit_eV": 5.67}, "structure": {"cell": {"a": 6.97, "b": 9.68, "c": 9.926, "alpha": 60.51, "beta": 88.68, "gamma": 88.43}, "sites": [["Ca", "1a", 0, 0, 0], ["Ca", "1a", -0.0003, 0.4894, 0.2498], ["Ca", "1a", 0.0011, 0.7183, 0.532], ["Ca", "1a", 0.2585, 0.3947, 0.9103], ["Ca", "1a", 0.2643, 0.0727, 0.6054], ["Ca", "1a", 0.5141, 0.9684, 0.2826], ["Ca", "1a", 0.5137, 0.4652, 0.5316], ["Ca", "1a", 0.5168, 0.7456, -0.0017], ["Ca", "1a", 0.7516, 0.0711, 0.5717], ["Ca", "1a", 0.7679, 0.4016, 0.9448], ["C", "1a", 0.2619, 0.735, 0.2555], ["As", "1a", 0.0008, 0.3273, 0.6361], ["As", "1a", 0.013, 0.0964, 0.2895], ["As", "1a", 0.0181, 0.7498, 0.8653], ["As", "1a", 0.4993, 0.3643, 0.2288], ["As", "1a", 0.5108, 0.129, 0.8862], ["As", "1a", 0.5073, 0.7086, 0.6595], ["O", "1a", 0.0331, 0.203, 0.3826], ["O", "1a", 0.0279, 0.55, 0.9459], ["O", "1a", 0.1038, 0.6741, 0.3283], ["O", "1a", 0.1914, 0.9601, 0.3456], ["O", "1a", 0.2224, 0.3405, 0.5601], ["O", "1a", 0.2347, 0.8304, 0.8416], ["O", "1a", 0.2602, 0.8284, 0.1101], ["O", "1a", 0.281, 0.1441, 0.9319], ["O", "1a", 0.303, 0.6203, 0.6541], ["O", "1a", 0.3226, 0.5023, 0.1729], ["O", "1a", 0.4245, 0.7048, 0.3247], ["O", "1a", 0.4912, 0.9085, 0.568], ["O", "1a", 0.4823, 0.2591, 0.1334], ["O", "1a", 0.5083, 0.246, 0.422], ["O", "1a", 0.5294, 0.049, 0.7682], ["O", "1a", 0.561, 0.6209, 0.8501], ["O", "1a", 0.5793, 0.3214, 0.7991], ["O", "1a", 0.6505, 0.0174, 0.042], ["O", "1a", 0.6756, 0.6589, 0.5651], ["O", "1a", 0.7033, 0.4688, 0.1602], ["O", "1a", 0.8121, 0.9896, 0.3634], ["O", "1a", 0.8361, 0.4062, 0.4932], ["O", "1a", 0.8745, 0.7841, 0.9865], ["O", "1a", 0.93, 0.8371, 0.6832], ["O", "1a", 0.9607, 0.128, 0.7325], ["O", "1a", 0.998, 0.2071, 0.0952], ["O", "1a", 0.9901, 0.4143, 0.7476]], "relaxed_in": "r²SCAN", "starting_structure": "a guess, made by putting other elements into another crystal's structure, and relaxing or resizing it with learned potentials"}, "ground_state": {"method": "r²SCAN", "program": "dft", "energy_above_hull_meV_per_atom": 0, "band_gap_eV": 4.43, "magnetic_order": "none"}, "notes_on_the_results": {"notes": ["The valence bands are as high at the zone-boundary point k = (0, 0.5, 0.5), to within 0.01 eV.", "Spin–orbit coupling doesn't change the gap in r²SCAN on this structure, and so is taken not to change HSE06's."]}, "run_times": {"this_property": ["HSE06 single point with band energies (44 atoms, 12 k-points, bands at 6 k-points): 80 s on 16 vCPUs (AMD EPYC).", "r²SCAN+SOC single point with band energies (44 atoms, 24 k-points, with a search for the band edges over many further k-points): 5.5 min on 16 vCPUs (AMD EPYC).", "Together these used 1.8 vCPU-hours.", "Of these, the runs added for a study of the band edges with spin–orbit coupling (methods run: r²SCAN+SOC) used 88 vCPU-minutes.", "A calculation may also rest on runs that weren't added for it."]}}